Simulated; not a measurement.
{"material": "Fm-3m ThN(100) on P4/nmm SnO(001)", "family": "metals on semiconductors and insulators", "design": {"substrate": "SnO", "film": "ThN", "fit": 1}, "method": "One abrupt interface between two stoichiometric slabs in vacuum, at 0 K, with the film strained to the substrate. Indices are on the axes of each space group's standard setting. Each crystal was relaxed beforehand in r²SCAN+rVV10 in VASP. The learned potential PET-MAD ranked its faces and endings, and with D3 chose the arrangement, and but for magnetic metals and some other magnets set the film's thinning and inner displacements and each slab's far face, which DFT holds as they are. r²SCAN+rVV10 in our DFT code (PAW, 480 eV, dipole correction) relaxed up to 6 Å on each side of the interface, and the same atoms of each slab alone, for up to three pairs of endings. The values are those of the pair with the highest work of separation less the cost of its two cuts, which is the potential's less what the bare slabs gain in DFT. Band edges are those of the unstrained bulk crystals in HSE06, plus any spin–orbit shift from r²SCAN in VASP, lined up by the atoms' potentials in each slab's middle, and followed to the interface along any field there.", "check_against_measurements": {"summary": "The barriers were compared with published measurements on 249 pairs, whatever face was measured and with a pair's two barriers related by its measured gap, and were 0.45 eV off for electrons and 0.53 for holes (root mean square), with the largest misses on wide gaps. Their differences between two substrates under one metal beat predicting none, though for electrons only narrowly without the gaps of over 5 eV, but those between two metals on one substrate didn't: they were 0.44 eV off against 0.38, though 70% of those measured at 0.2 eV or more had the right sign. The works were compared with those of 62 pairs, mostly from liquid drops on ceramics or glass and then raised by 28% (the median by which the solid metals' calculated surface energies exceed their liquids' measured surface tensions), and were 0.76 J/m² too high on average, most of all on nitrides, SiC and diamond, and their differences were worse than predicting none (1.04 against 0.54 J/m²). The dipole is unchecked. Where two metals' barriers were calculated to differ by 0.65 eV or more, the measured difference was typically a third of that, so a ranking of metals is the calculation's, and may not hold in real contacts. The 25 electron barriers that were calculated at 0.6 eV or less, with 1.5 eV or more for holes, were 0.5 eV too low on average. About a fifth of the library was added after this comparison: most of its magnets, ordered alloys and semimetals, every crystal of over 24 atoms, and those with Pr, Nd or a noble gas. Eleven electron barriers with those metals, seven of them Cr's, were then 0.77 eV off, or 0.43 without Cr on BN, which was 2.2 eV too low. Three more were stopped unfinished.", "properties": {"electron barrier": {"bar": "missed, with an error in a change of substrate of 0.63 eV, against a bar of 0.40 and 1.31 for predicting no change", "least_change_taken_as_resolved": "0.65 eV"}, "hole barrier": {"bar": "missed, with an error in a change of substrate of 0.80 eV, against a bar of 0.40 and 1.71 for predicting no change", "least_change_taken_as_resolved": "0.8 eV"}}, "failed": {"a barrier's change between two metals on one substrate": "an error of 0.44 eV, against a bar of 0.40 and 0.38 for predicting no change", "work of separation": "an error in a change of 1.04 J/m², against a bar of 0.45 and 0.54 for predicting no change"}}, "known_limit": "Against measurements of liquid metals on crystals with a gap, this method's works of separation did worse than predicting no change. They are those of ideal, clean faces, and can be many times the measured ones, above all on diamond, SiC and nitrides.", "warnings": ["Nothing tests how far the two crystals would react in time, or whether this interface could be grown. Other faces, endings or oxygen contents can give very different values."], "caution": "Some of these results are doubtful; see the notes after them.", "substrate": {"formula": "SnO", "space_group": "P4/nmm", "lattice_lengths_A": [3.797, 3.797, 4.771], "face": "(001)", "cells_in_the_ending": 1, "outer_planes_before_relaxing": "Sn, O₂ at 1.2 Å, Sn at 2.3 Å", "on_the_relaxed_bare_face": "each element's outermost atom lies at a depth of 0.0 Å for Sn and 1.2 Å for O", "hse06_gap_eV": 0.24, "r2scan_rvv10_gap_without_spin_orbit_coupling_eV": -0.01, "spin_orbit_coupling_included": true, "bare_ionisation_energy_eV": 4.38, "bare_electron_affinity_eV": 4.13}, "film": {"formula": "ThN", "space_group": "Fm-3m", "lattice_lengths_A": [5.16, 5.16, 5.16], "face": "(100)", "cells_in_the_ending": 1, "outer_planes_before_relaxing": "ThN, ThN at 2.6 Å", "on_the_relaxed_bare_face": "each element's outermost atom lies at a depth of 0.0 Å for N and 0.0 Å for Th", "note": "The lattice lengths are the unstrained crystal's, and the bare levels the strained film's.", "bare_work_function_eV": 2.26}, "fit": "1 cell of ThN(100) on 1 of SnO(001), with [01-1] along [100], in 14.4 Å² and 30 atoms; the film is strained by +4.1% and +4.1% in the plane and −2.4% along its normal", "values": {"electron_barrier_eV": -0.34, "hole_barrier_eV": 0.58, "work_of_separation_J_per_m2": 0.93, "shortest_distance_across_A": 3.42, "interface_dipole_eV": -1.54}, "standard_errors": {"electron_barrier_eV": 0.34, "hole_barrier_eV": 0.34, "interface_dipole_eV": 0.34}, "definitions": {"electron_barrier_eV": "The substrate's conduction edge less the Fermi level.", "hole_barrier_eV": "The Fermi level less the substrate's valence edge.", "work_of_separation_J_per_m2": "The energy to part the interface into two relaxed slabs, with the film still strained.", "shortest_distance_across_A": "The shortest distance between an atom of the substrate and one of the film.", "interface_dipole_eV": "How far joining raises the film's levels against the substrate's, from where a common vacuum level puts them.", "standard_errors": "Rough allowances for tied endings, a field in a slab, charge in r²SCAN's bands or a semimetal's gap on the k-mesh. They aren't statistical, and leave out the method's own error."}, "search": ["the learned potential PET-MAD, with D3's dispersion, relaxed 32 placings, and has a work of separation of 0.94 J/m² for this one", "SnO ends, before relaxing and in one cell of its face, in Sn, O₂ at 1.2 Å, Sn at 2.3 Å", "ThN ends, before relaxing and in one cell of its face, in ThN, ThN at 2.6 Å"], "other_endings": [], "bonding": "shortest distance across 3.42 Å (Th–Sn, the film's atom first); contacts within 1.17 times their covalent radii and 0.7 Å of both atoms' shortest: Th–Sn 6.9 per nm² at 3.42 Å", "structure": {"cell_A": [[3.797, 0.0, 0.0], [0.0, 3.797, 0.0], [0.0, 0.0, 48.0]], "symbols": "Sn O O Sn Sn O O Sn Sn O O Sn Sn O O Sn Sn O O Sn Th N Th N Th N Th N Th N", "substrate_atoms": 20, "positions_from_the_learned_potential_A": [[3.79, 1.9, 6.54], [3.79, 0.0, 7.7], [1.89, 1.9, 7.7], [1.89, 0.0, 8.86], [0.0, 1.9, 11.45], [0.0, 0.0, 12.6], [1.9, 1.9, 12.6], [1.9, 0.0, 13.75], [0.0, 1.9, 16.22], [0.0, 0.0, 17.37], [1.9, 1.9, 17.37], [1.9, 0.0, 18.52], [0.0, 1.9, 20.99], [0.0, 0.0, 22.14], [1.9, 1.9, 22.14], [1.9, 0.0, 23.29], [0.01, 1.89, 25.83], [0.0, 3.79, 27.02], [1.9, 1.89, 27.02], [1.91, 3.79, 28.14], [1.97, 3.79, 41.46], [0.07, 1.89, 41.4], [0.07, 1.89, 39.01], [1.96, 3.79, 39.15], [1.96, 3.79, 36.56], [0.06, 1.89, 36.56], [0.07, 1.89, 34.13], [1.97, 3.79, 34.02], [1.88, 3.79, 31.62], [0.37, 1.89, 31.73]], "relaxed_positions_A": [[3.79, 1.9, 6.54], [3.79, 0.0, 7.7], [1.89, 1.9, 7.7], [1.89, 0.0, 8.86], [0.0, 1.9, 11.45], [0.0, 0.0, 12.6], [1.9, 1.9, 12.6], [1.9, 0.0, 13.75], [0.0, 1.9, 16.22], [0.0, 0.0, 17.37], [1.9, 1.9, 17.37], [1.9, 0.0, 18.52], [0.0, 1.9, 20.99], [0.0, 0.0, 22.14], [1.9, 1.9, 22.14], [1.9, 0.0, 23.29], [0.01, 1.9, 25.67], [0.01, 3.8, 26.88], [1.91, 1.9, 26.88], [1.91, 3.8, 27.97], [1.96, 3.79, 41.29], [0.06, 1.89, 41.23], [0.06, 1.89, 38.84], [1.95, 3.79, 38.98], [1.95, 3.79, 36.39], [0.06, 1.89, 36.39], [0.06, 1.89, 33.9], [1.95, 3.79, 33.79], [1.95, 3.79, 31.4], [0.07, 1.89, 31.45]], "largest_force_eV_per_A": 0.022}, "notes_on_the_results": {"warnings": ["r²SCAN all but closes SnO's gap, so its edges are less sure.", "The Fermi level has reached r²SCAN's own conduction band, whose carriers hold it back, so the barriers are less sure. The edges are read just behind the relaxed atoms.", "A negative barrier's size isn't reliable, since the edges were corrected after the charge had settled, and the k-mesh misses the band's extremum. It means that there is little or no barrier, and that the other is about the gap."]}, "run_times": ["structure search with the learned potential PET-MAD and D3 (30 atoms): 112 s on 16 vCPUs (AMD EPYC).", "r²SCAN+rVV10 potentials and edges of a bulk crystal in our DFT code (4 atoms): 7 s on 16 vCPUs (Intel Xeon).", "HSE06 band edges of a bulk crystal in our DFT code (4 atoms): 8 s on 16 vCPUs (AMD EPYC).", "r²SCAN+rVV10 relaxation of a slab in our DFT code, 2 runs (10 to 30 atoms): 81 to 679 s each on 16 vCPUs (Intel Xeon).", "r²SCAN+rVV10 single point of a slab in our DFT code, 2 runs (10 to 30 atoms): 48 to 210 s each on 16 vCPUs (Intel Xeon).", "r²SCAN+rVV10 relaxation of a slab in our DFT code (20 atoms): 30 s on 16 vCPUs (Intel Xeon).", "r²SCAN+rVV10 single point of a slab in our DFT code (20 atoms): 45 s on 16 vCPUs (Intel Xeon)."]}